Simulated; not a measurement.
{"property": "segregation of a dopant, solute or vacancy to a planar fault", "host": "Al3Sc", "host_structure": "L1₂", "fault": "antiphase boundary on (1 1 1), with a shift of 1/2[1 -1 0]", "guest": "Ge on a site of Sc", "series": ["Guests on sites of Sc at the antiphase boundary on (1 1 1), with a shift of 1/2[1 -1 0] in L1₂ Al3Sc"], "definition": "A segregation energy is that of the cell with the guest at a site, less that with it at the reference, 10.6 Å from the fault's middle. A negative one means that the fault binds the guest.", "method": "r²SCAN in VASP 6.6.1, with plane waves and PAW, in a fixed periodic cell of 120 sites, in which the faults lie 24 Å apart and the guest 10.0 Å from its images. The learned potential PET-MAD, which knows no charge, relaxed 15 starts, with the guest or its neighbours pushed off each site. r²SCAN relaxed every atom, from each ideal site, with no shake to break a start's symmetry. It took the PAW files Sc_sv, Al and Ge_d, and our own optimiser moved the atoms. Any Bader charges are critic2's, on VASP's grid, and any moments are within the PAW spheres. The plane waves had a cutoff of 390 eV, with Gaussian smearing of 0.2 eV, and energies are taken to zero width. It was relaxed on 3×3×1 k-points, and its energy is on 7×7×2. Each final structure was run with and without spin, on the coarser mesh, and the lower state kept. PBEsol and RPBE repeated the main sites as single points on r²SCAN's structures, at 390 and 390 eV. The structures were scaled by 0.997 for PBEsol and 1.012 for RPBE, which brings the pure host to that functional's own volume. There is no spin–orbit coupling, and no vibration or temperature. Neighbours are listed out to 3.52 Å, or to 1.22 times the nearest one's distance if that is more. The clean fault's and the perfect crystal's values are from smaller cells, with their own meshes and cutoffs.", "known_errors": "These segregation energies haven't been checked against measurements. Wider or longer cells, or denser k-meshes, moved the energies of ten substitutional solutes in nonmagnetic elemental metals by 0.005 eV (5%) on average, and at most by 0.02. Larger cells weren't tried in compounds. A search with three times the starts and no symmetry changed one of 13 cases drawn at random, none of them an interstitial, by over 0.01 eV. That was Ni in TiN, by 0.06, which can leave its site in several directions. A metal's expansion is an estimate, corrected by the finer mesh's stress and a guessed stiffness, and can differ by 0.05 Å from its relaxed structure's. Any checks and tests that are quoted were made in another program, our DFT code, on like cells. On six nonmagnetic solutes in metals, the two programs' segregation energies differed on average by 0.005 eV (6%) in r²SCAN, and 0.006 (9%) in PBEsol and RPBE.", "doubts": ["Some of these results are doubtful; see the notes after them."], "segregation_energy_on_the_site_nearest_the_fault's_middle_eV": {"r2SCAN": -1.06, "PBEsol": -0.958, "RPBE": -0.866}, "agreement": "The methods agree on the sign. They span 0.194, or 20% of their mean size.", "sites": [{"height_ang": -1.25, "segregation_energy_eV": {"r2SCAN": -1.06, "PBEsol": -0.958, "RPBE": -0.866}, "r2SCAN": {"without_the_guest": {"neighbours_ang": "1 Al at 2.818, 2 Al at 2.831, 4 Al at 2.893, 2 Al at 2.900, 2 Al at 3.034, 1 Sc at 3.127"}, "neighbours_ang": "2 Al at 2.770, 2 Al at 2.804, 1 Sc at 2.839, 2 Al at 2.868, 1 Al at 2.927, 2 Al at 2.953, 2 Al at 3.017", "move_off_the_site_ang": 0.37, "bader_charge_e": -1.2, "segregation_on_the_coarser_mesh_eV": -1.075}}, {"height_ang": -3.52, "segregation_energy_eV": {"r2SCAN": -0.348, "PBEsol": -0.325, "RPBE": -0.317}, "r2SCAN": {"without_the_guest": {"neighbours_ang": "6 Al at 2.889, 3 Al at 2.907, 1 Al at 2.929, 2 Al at 2.984"}, "neighbours_ang": "1 Al at 2.625, 2 Al at 2.718, 2 Al at 2.764, 2 Al at 2.899, 2 Al at 3.013, 2 Al at 3.237, 1 Al at 3.343", "move_off_the_site_ang": 0.52, "bader_charge_e": -1.2, "segregation_on_the_coarser_mesh_eV": -0.364}}, {"height_ang": -5.89, "segregation_energy_eV": {"r2SCAN": -0.07}, "r2SCAN": {"without_the_guest": {"neighbours_ang": "1 Al at 2.879, 8 Al at 2.889, 3 Al at 2.902"}, "neighbours_ang": "1 Al at 2.655, 2 Al at 2.696, 2 Al at 2.826, 2 Al at 2.861, 2 Al at 2.902, 2 Al at 3.064, 1 Al at 3.099", "move_off_the_site_ang": 0.28, "bader_charge_e": -1.1, "segregation_on_the_coarser_mesh_eV": -0.041}}, {"height_ang": -8.27, "segregation_energy_eV": {"r2SCAN": -0.092}, "r2SCAN": {"without_the_guest": {"neighbours_ang": "3 Al at 2.883, 6 Al at 2.889, 3 Al at 2.899"}, "neighbours_ang": "1 Al at 2.699, 2 Al at 2.724, 2 Al at 2.833, 2 Al at 2.858, 2 Al at 2.884, 2 Al at 3.017, 1 Al at 3.044", "move_off_the_site_ang": 0.24, "bader_charge_e": -1.0, "segregation_on_the_coarser_mesh_eV": -0.081}}, {"height_ang": -10.63, "role": "the reference", "stands_at_eV": 0.0, "r2SCAN": {"without_the_guest": {"neighbours_ang": "10 Al at 2.890, 2 Al at 2.895"}, "neighbours_ang": "2 Al at 2.740, 2 Al at 2.787, 1 Al at 2.805, 2 Al at 2.858, 3 Al at 2.931, 2 Al at 3.004", "move_off_the_site_ang": 0.19, "bader_charge_e": -0.9}}], "change_in_the_fault's_energy_for_each_percent_of_those_sites_mJ_per_m2": {"about": "It's an estimate for dilute guests spread at random, with no segregation. One part sums the energies on the 6 atomic planes of Sc nearest the fault, and is uncertain by about 3.1, from the reference alone. The other is from the fault's own stress, as each per cent changes the lattice by +0.006%, taken as alike along all axes.", "r2SCAN": -16.4, "its_parts": {"from_the_sites": -16.4, "from_the_lattice": 0.0}}, "relaxation_volume_at_the_reference_from_the_cell's_pressure_r2SCAN_ang3": 1.2, "clean_fault_r2SCAN": {"energy_mJ_per_m2": 604, "expansion_along_the_normal_ang": 0.19, "volume_for_each_site_ang3": 17.21}, "perfect_crystal_r2SCAN": {"space_group": "Pm-3m (221)", "unstrained_cell_to_which_the_indices_refer": {"a_ang": 4.086, "b_ang": 4.086, "c_ang": 4.086, "alpha": 90.0, "beta": 90.0, "gamma": 90.0}, "bulk_modulus_at_fixed_shape_and_sites_GPa": 94}, "structures_r2SCAN": {"about": "The atoms are those nearest the guest, in Å from it, with z along the fault's normal.", "cell_ang": [[8.668, -5.004, 0.0], [0.0, 10.009, 0.0], [-1.323, -0.764, 23.809]], "at_a_height_of_-1.25_ang": ["Ge 0.000 0.000 0.000", "Al 2.764 -0.090 -0.159", "Al 1.304 2.439 -0.159", "Al 1.452 -0.908 2.220", "Al -0.060 1.712 2.220", "Sc -1.427 -0.824 2.311", "Al 1.323 -2.536 -0.205", "Al -1.535 2.414 -0.205", "Al 1.292 0.746 -2.518", "Al -1.547 -2.509 -0.187", "Al -2.946 -0.085 -0.187", "Al -1.522 0.731 -2.500", "Al -0.128 -1.684 -2.500", "Al 2.864 1.653 2.188", "Al -0.010 -3.353 2.184", "Al -2.908 1.668 2.184", "Sc 2.808 -1.767 -2.620", "Sc -0.126 3.316 -2.620", "Sc -3.062 -1.768 -2.623", "Al 4.207 2.429 -0.198", "Sc 1.436 0.829 4.617", "Al -2.908 -3.328 2.139", "Al -4.336 -0.854 2.139", "Al -0.002 -1.674 4.622", "Al -1.451 0.835 4.622", "Al 2.876 -3.366 2.138", "Al -1.477 4.174 2.138", "Al 4.243 -2.573 -0.153", "Al -0.107 4.961 -0.153", "Al 4.178 0.751 -2.614"], "at_the_reference": ["Ge 0.000 0.000 0.000", "Al 1.357 -0.890 2.208", "Al -0.093 1.621 2.208", "Al 1.345 2.436 -0.168", "Al 2.782 -0.053 -0.168", "Al -1.525 -0.880 2.183", "Al 1.339 -2.519 -0.164", "Al -1.512 2.419 -0.164", "Al -1.504 -2.509 -0.165", "Al -2.925 -0.049 -0.165", "Al 1.336 0.772 -2.495", "Al -0.085 -1.688 -2.484", "Al -1.504 0.770 -2.484", "Sc 2.825 1.631 2.201", "Sc -0.089 -3.418 2.202", "Sc -3.004 1.632 2.202", "Sc 2.830 -1.732 -2.535", "Sc -0.085 3.317 -2.535", "Sc -3.000 -1.732 -2.534", "Al 1.373 0.792 4.564", "Al -1.536 0.788 4.558", "Al -0.085 -1.724 4.558", "Al 4.254 2.456 -0.160", "Al -1.539 4.113 2.204", "Al 2.792 -3.389 2.204", "Al -0.086 4.955 -0.159", "Al 4.248 -2.551 -0.159", "Al 4.241 0.777 -2.525", "Al 2.794 3.284 -2.525", "Al -2.967 -3.389 2.207"]}, "notes_on_the_results": {"doubts": ["The two farthest sites differ by 0.092 eV, or 9% of the largest energy near the fault, so the reference is that uncertain."]}, "run_times": ["r²SCAN relaxation of the perfect crystal, in VASP (4 atoms): 449 s on 16 vCPUs (AMD EPYC).", "a search of a boundary's structures on the learned potential PET-MAD (40 atoms): 44 s on 16 vCPUs (AMD EPYC).", "r²SCAN relaxation of a fault, with single points of it and of the perfect crystal, in VASP (40 atoms): 6,712 s on 32 vCPUs (AMD EPYC).", "a search of a guest's sites and forms on the learned potential PET-MAD (120 atoms): 50 s on 16 vCPUs (AMD EPYC).", "r²SCAN runs of the wide cell without a guest, in VASP, 2 runs (120 atoms): 5,103 to 8,049 s each on 32 vCPUs (AMD EPYC).", "r²SCAN relaxation and single point of a guest at one site, in VASP, 5 runs (120 atoms): 6,419 to 8,228 s each on 32 vCPUs (AMD EPYC, Intel Xeon).", "PBEsol search for the perfect crystal's volume, in VASP (4 atoms): 79 s on 16 vCPUs (AMD EPYC).", "PBEsol single points on r²SCAN's structures, in VASP, 3 runs (120 atoms): 3,580 to 3,789 s each on 32 vCPUs (AMD EPYC).", "RPBE search for the perfect crystal's volume, in VASP (4 atoms): 104 s on 16 vCPUs (AMD EPYC).", "RPBE single points on r²SCAN's structures, in VASP, 3 runs (120 atoms): 2,805 to 3,776 s each on 32 vCPUs (AMD EPYC)."]}